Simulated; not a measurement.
{"property": "local vibrational modes of a defect", "host": "silicon", "formula": "Si", "defect": "Bi on a site of Si paired with C on a site of Si", "symbol": "Bi_Si–C_Si", "charge": "0", "space_group_of_the_host": "Fd-3m", "series": ["Local modes of C on a site of Si paired with another defect, in silicon", "Local modes of Bi_Si–C_Si in silicon, by charge", "Local modes of Bi_Si–C_Si(0) across hosts"], "method": "Every value is calculated by DFT, and not measured, in the plane-wave PAW program VASP 6.6.1, and is in the meta-GGA r²SCAN unless it's under another method's name. The cell has 216 sites, on the lattice of r²SCAN in our DFT code, with one mean-value k-point, a cutoff of 500 eV and the PAW files Bi_d_GW, C_GW_new and Si. Each run began with a rough one in PBEsol. The form and spin that it starts from were the lowest at this charge in HSE06, in a search of many sites, shapes and spins in our DFT code, on an earlier build, in which this charge is stable for some Fermi levels. That leaves out states whose carrier spreads into the host's bands. Such a search misses a lower form in about 4% of cases. r²SCAN relaxed that start, and moved the light atom (C#1) by ±0.02 Å along three axes. The other force constants began as the perfect supercell's in r²SCAN, with guessed springs for new bonds. Those that a local mode needs were then calculated, by further moves along it, until at least 95% of it lay along calculated moves. That analysis is by our own code. To compare methods, r²SCAN, the screened hybrid HSE06 and the GGAs PBEsol and RPBE were each set to relax the defect in a cell of 64 sites with one k-point, and to move it there along the highest of those modes, up to three (only the highest of a degenerate set), allowing for a small change in their shape. All keep that one lattice. Each method's own would change its values. There is no dispersion term, spin–orbit coupling, temperature or zero-point expansion of the lattice.", "lab_check": "For modes of heavier atoms, r²SCAN passed a check against 45 measured lines in semiconductors, with none in an oxide. It found no mode for one. Its harmonic values of the rest were 2.0% off on average and 9% at worst, and its changes between defects in one host were 8% off, with the right sign in 269 of the 270 that were over 3%. HSE06 was about 2% off, and PBEsol and RPBE 3 to 4% too low. Over both H and heavier atoms, 45 isotope shifts were 4.6% off. Most of the measured lines were read in abstracts, reviews and tables, and no mode in a gap of the host's bands was among them.", "known_error": "In four defects in silicon, a 2×2×2 k-mesh changed the local modes in this cell by at most 1.3%. But it changed the two of H beside Pt by 6% and 25%, and H beside Ag didn't converge on it, so a defect with a deep level and a soft bond can be much further off. Harder PAW files at 950 eV changed 115 defects' modes by 0.5% on average and 7% at most. Moving every atom changed three defects' by at most 0.2%. A mode near a band's edge can count as local in one cell and not in another, and one can be missed if it's weakly localised, above all in a gap, or if it lies mostly on a displaced neighbour. Under 1,000 cm⁻¹ HSE06's values, which come from its forces, are now and then rough. ", "definitions": "A local mode here lies outside the perfect crystal's phonon bands (over 1% above their top, or in a gap and 2.5% clear of them), and has at least 30% of its kinetic energy on the light atoms and their neighbours. The defect's other atoms may have modes of their own, which are given apart, and only where they were calculated and lie over 2% above the bands. The point group is that of the atoms within about 3 Å of the defect, to 0.05 Å. Modes that it makes degenerate are given as one, at their mean, since the cell's shape and its k-points can split them, and can lower the point group too. Wavenumbers are harmonic unless they're called anharmonic, and are for each element's commonest isotope. Whether a mode shows in infrared absorption or Raman scattering isn't calculated. A light atom's force constants and own wavenumbers are with every other atom held, along its three principal axes, and aren't lines of a spectrum. Its quartiles are those of the wavenumbers among which its kinetic energy along that axis is shared once all atoms move. Inside the host's bands these are rough, since they rest mostly on the perfect crystal's force constants, and are no sharp lines. A small v is a vacancy.", "structure_in_r²SCAN": {"shape": "One C lies 0.50 Å from a 4-fold site of Si, with 3 Si at 1.93 to 1.94 Å and 1 Bi at 2.61 Å. One Bi lies on a 4-fold site of Si, with 1 C at 2.61 Å and 3 Si at 2.66 Å. Those two atoms are 2.61 Å apart.", "point_group": "C3v", "atoms_Å": {"C#1": "0.000 0.000 0.000", "Si#2": "0.967 -1.371 0.960", "Si#3": "-1.371 0.967 0.960", "Si#4": "0.963 0.963 -1.381", "Bi#5": "-1.499 -1.499 -1.527"}, "largest_force_left_eV/Å": 0.008}, "electrons_in_r²SCAN": {"net_spin_μB": 1, "moments_in_the_atoms'_spheres_μB": {"C#1": 0.21, "Bi#5": 0.07}, "least_gap_within_one_spin_at_the_k_point_eV": 0.64, "energies_of_other_net_spins_above_it_unrelaxed_with_64_sites_and_one_k_point_eV": {"3 μB": 1.29}}, "top_of_the_host's_phonon_bands_in_r²SCAN": "519 cm⁻¹, from the force constants of a perfect cell of 216 sites.", "local_modes": [{"r²SCAN_wavenumber_cm⁻¹": 687, "degeneracy": 2, "split_in_this_cell_into_cm⁻¹": [692, 681], "lies": "32% above the host's phonon bands", "shares_of_its_kinetic_energy": {"C#1": 0.8, "Si#2": 0.06, "Si#3": 0.06, "Si#4": 0.06}, "isotopes_in_r²SCAN": [{"change": "¹³C in place of ¹²C at C#1", "wavenumber_cm⁻¹": 665, "shift_cm⁻¹": -21.6}], "by_method_with_64_sites_and_one_k_point_cm⁻¹": {"r²SCAN": 692, "HSE06": 710, "PBEsol": 689, "RPBE": 683}, "methods'_range_as_%_of_their_mean": 3.9}], "light_atoms_in_r²SCAN": [{"atom": "C#1", "neighbours_Å": {"Si#3": 1.933, "Si#2": 1.933, "Si#4": 1.94, "Bi#5": 2.613}, "principal_axes": [{"axis": "0.71 -0.70 -0.01", "force_constant_eV/Å²": 17.7, "own_wavenumber_cm⁻¹": 633, "quartiles_cm⁻¹": [690, 690, 690]}, {"axis": "0.39 0.40 -0.83", "force_constant_eV/Å²": 17.1, "own_wavenumber_cm⁻¹": 622, "quartiles_cm⁻¹": [680, 680, 680]}, {"axis": "-0.59 -0.59 -0.56", "force_constant_eV/Å²": 4.75, "own_wavenumber_cm⁻¹": 328, "quartiles_cm⁻¹": [270, 320, 370]}]}], "bonds_by_method_with_64_sites_and_one_k_point_Å": {"mean from C#1 to Si#3, Si#2 and Si#4": {"r²SCAN": 1.944, "HSE06": 1.941, "PBEsol": 1.948, "RPBE": 1.952}}, "host_crystal": {"primitive_cell_Å": ["0.0000 2.7221 -2.7221", "-2.7221 -2.7221 0.0000", "0.0000 2.7221 2.7221"], "supercell_matrices": {"216 sites": [[-3, -6, -3], [-3, 0, 3], [-3, 0, -3]], "64 sites": [[-2, -4, -2], [-2, 0, 2], [-2, 0, -2]]}}, "run_times": ["r²SCAN relaxation, force constants and local modes, in VASP, in the main cell (216 atoms): 8,763 s on 32 vCPUs (AMD EPYC).", "r²SCAN relaxation and displacements, in VASP, in the small cell (64 atoms): 522 s on 16 vCPUs (Intel Xeon).", "HSE06 relaxation and displacements, in VASP, in the small cell (64 atoms): 743 s on 32 vCPUs (AMD EPYC).", "PBEsol relaxation and displacements, in VASP, in the small cell (64 atoms): 295 s on 16 vCPUs (AMD EPYC).", "RPBE relaxation and displacements, in VASP, in the small cell (64 atoms): 221 s on 16 vCPUs (Intel Xeon).", "r²SCAN single point at another spin, in VASP, in the small cell (64 atoms): 77 s on 16 vCPUs (AMD EPYC)."]}